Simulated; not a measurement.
{"title": "Diffusion of Ta through CsCl-type RuSi, as an interstitial", "series": ["Guests in CsCl-type RuSi, between the sites", "Ta in silicides, between the sites"], "method": "Plane-wave PAW DFT in our DFT code, in a neutral periodic cell of the ideal crystal, of fixed size, at 0 K, with no zero-point energy or spin–orbit coupling. The learned potential PET-OMat-S 1.0 proposed starting structures, and gives none of the values. r²SCAN relaxed them with quicker settings: a 2×2×2 k-mesh, a smearing of 0.2 eV, coarser grids, larger cores for a host's late metals, and plane waves that fade out around 390 eV. r²SCAN's energies are single points at those structures, on a 6×6×6 mesh (interpolated from a coarser one) with that cutoff at 450 eV and a search for lower electronic and magnetic states, and are extrapolated from a smearing of 0.1 eV to none. PBEsol, RPBE and optB86b-vdW gave single points on the coarse mesh, with spin only where r²SCAN has moments and with those structures stretched to each one's own lattice, and take r²SCAN's correction for the mesh. Tantalum has 13 valence electrons.", "search": "The potential found 21 forms and tried 144 paths between them. r²SCAN then made 38 relaxations, screened the saddles that could matter by single points, and made 38 climbing-image elastic bands, from bent starts. No saddle's vibrations were calculated. The search lets the guest push out a host atom that stays near, but adds no other defect to the ideal crystal. This is diffusion through the perfect lattice, while in a real film grain boundaries are often much faster.", "definitions": "The migration barrier is the highest saddle of the lowest path found on which the guest can travel without end, over the defect's lowest form. The highest saddle over the guest's own element is the solution energy plus the barrier. The guest comes from body-centred cubic Ta. A relaxation volume is by how much the defect would swell a free crystal, and directions are on the conventional cell's three axes.", "known_errors": "Interstitials' barriers in compounds haven't been checked against measurements. In tests, a final mesh 1.6 times as dense moved 9 barriers by 0.01 eV on average (0.4% of their size, and 0.03 eV at most), and 21 vacancies' formation energies by 0.03 eV on average (1.4% of their size, and 0.13 eV at most). Cells of twice the size moved 14 barriers by 0.09 eV on average (3.0% of their size, and 0.39 eV at most), and 12 vacancies' formation energies by 0.07 eV on average (2.3% of their size, and 0.29 eV at most). VASP in our DFT code's place moved 7 barriers by 0.01 eV on average (0.3% of their size, and 0.02 eV at most), and 4 vacancies' formation energies by 0.01 eV on average (0.3% of their size, and 0.02 eV at most). The search can miss a lower path or form. Of 53 routes that a test searched again, twice as hard and with other potentials, 4 ended with a saddle or a resting form over 0.1 eV lower, and 2 with one that much higher, by up to 23% of the barrier. ", "doubts": ["Some of these results are doubtful; see the notes after them."], "host": {"name": "CsCl-type RuSi", "structure": "CsCl type", "space_group": "Pm-3m (221)", "r²SCAN lattice constants, Å": [2.914, 2.914, 2.914], "r²SCAN bulk modulus, GPa": 279, "supercell": "108 sites, at least 12.36 Å from their images", "formation energy, eV per atom": {"r²SCAN": -0.65, "PBEsol": -0.71, "RPBE": -0.6, "optB86b-vdW": -0.59}, "r²SCAN mean Bader charges, e": {"Ru": -0.78, "Si": 0.78}, "r²SCAN chemical potentials, in eV from the pure elements'": {"Si-rich": {"Ru": -1.3, "Si": 0.0}}}, "values": {"migration barrier, eV": {"r²SCAN": 2.73, "PBEsol": 2.58, "RPBE": 2.47, "optB86b-vdW": 2.52}, "solution energy, eV": {"r²SCAN": 7.04, "PBEsol": 7.07, "RPBE": 6.37, "optB86b-vdW": 6.46}, "highest saddle over the guest's own element, eV": {"r²SCAN": 9.77, "PBEsol": 9.65, "RPBE": 8.84, "optB86b-vdW": 8.98}, "directions": "That barrier is for travel in all three dimensions.", "with the guest never resting on a host atom's site": {"lowest such form over the lowest of all, eV": {"r²SCAN": 2.07, "PBEsol": 1.98, "RPBE": 1.89, "optB86b-vdW": 1.96}, "migration barrier from that form, eV": {"r²SCAN": 1.25, "PBEsol": 1.2, "RPBE": 1.1, "optB86b-vdW": 1.12}}, "agreement": "r²SCAN, PBEsol, RPBE and optB86b-vdW put the migration barrier from 2.47 to 2.73 eV, a spread of 10% of r²SCAN's value."}, "rates": {"about": "Each is log₁₀ of a rate in s⁻¹, as ν exp(−E/kT) with that functional's energy. ν is 2.3 THz, the frequency in a sine-shaped well of the limiting hop's r²SCAN height, length and mass. That leaves out the entropy and the number of equivalent hops, which can add two or more decades, and an error of 0.1 eV is 0.75 decades at 400 °C.", "one interstitial's passages over the highest saddle": {"100 °C": {"r²SCAN": -24.5, "PBEsol": -22.5, "RPBE": -21.1, "optB86b-vdW": -21.7}, "400 °C": {"r²SCAN": -8.1, "PBEsol": -7.0, "RPBE": -6.2, "optB86b-vdW": -6.5}, "800 °C": {"r²SCAN": -0.5, "PBEsol": 0.2, "RPBE": 0.7, "optB86b-vdW": 0.5}}}, "the lowest form, in r²SCAN": {"form": "The guest is on a site of Si, 0.25 Å from its centre. Empty or shared site: Si (2.7 Å from the guest). An atom of Si (2.6 Å from the guest) lies off the sites, 2.16 Å from an atom of Si. An atom of Si (2.6 Å from the guest) lies off the sites, 2.16 Å from an atom of Si.", "guest's nearest atoms' distances, Å": {"Si": [2.61, 2.61, 2.82, 2.82, 3.06, 3.06, 3.08], "Ru": [2.66, 2.66, 2.66, 2.66, 2.72, 2.72, 2.72, 2.72]}, "guest's moment, μB": 0.0, "relaxation volume, Å³": 32.6, "atoms around the guest (x y z from it, Å)": "Si 0.00 1.08 2.37; Si 0.00 -1.09 2.37; Ru 1.87 1.50 1.14; Ru -1.87 1.50 1.14; Ru 1.87 -1.50 1.13; Ru -1.87 -1.50 1.14; Ru -1.50 1.47 -1.73; Ru 1.50 1.47 -1.73; Ru -1.50 -1.47 -1.73; Ru 1.50 -1.47 -1.73; Si 0.00 2.82 -0.13; Si 0.00 -2.82 -0.13; Si -3.04 0.00 -0.31; Si 3.04 0.00 -0.31; Si 0.00 0.00 -3.08"}, "the highest saddle, in r²SCAN": {"on a hop in which": "the guest moves 3.11 Å, an atom of Si moves 2.78 Å and an atom of Si moves 2.78 Å", "guest's nearest atoms' distances, Å": {"Si": [2.27, 2.36, 2.71, 2.71, 2.89, 2.9], "Ru": [2.29, 2.49, 2.49, 2.91]}, "guest's Bader charge, e": 0.85, "guest's Bader volume, Å³": 12.3, "guest's moment, μB": 0.0, "relaxation volume, Å³": 35.6, "atoms around the guest (x y z from it, Å)": "Si -2.03 -0.73 -0.70; Ru 0.37 1.60 1.61; Si 2.18 -0.65 -0.65; Ru 0.41 0.99 -2.25; Ru 0.40 -2.25 0.99; Si -1.04 2.45 -0.51; Si -1.04 -0.52 2.45; Si 1.68 2.31 -0.49; Si 1.67 -0.50 2.31; Ru 0.35 -2.05 -2.04; Ru -2.63 0.94 0.95; Ru -2.58 1.00 -2.07; Ru -2.58 -2.08 1.02"}, "path": {"about": "Energies here are r²SCAN's with the quicker settings, over form A, which is the lowest with the final ones. These hops can be repeated without end, and each round advances the guest by 2.06 Å along [1 0 1] on average.", "forms": {"A": {"energy, eV": 0.0, "form": "The guest is on a site of Si, 0.25 Å from its centre. Empty or shared site: Si (2.7 Å from the guest). An atom of Si (2.6 Å from the guest) lies off the sites, 2.16 Å from an atom of Si. An atom of Si (2.6 Å from the guest) lies off the sites, 2.16 Å from an atom of Si."}, "B": {"energy, eV": -0.07, "form": "The guest is on a site of Si, 0.16 Å from its centre. An atom of Si (2.7 Å from the guest) lies off the sites, 2.11 Å from an atom of Si."}, "C": {"energy, eV": 2.61, "form": "The guest lies off the sites, 0.94 Å from the nearest. Empty or shared sites: Si (0.9 Å from the guest), Ru (1.7 Å from the guest), Ru (3.4 Å from the guest). An atom of Ru (2.3 Å from the guest) lies off the sites, 2.27 Å from an atom of Si. An atom of Si (2.4 Å from the guest) lies off the sites, 2.17 Å from an atom of Ru. An atom of Ru (4.0 Å from the guest) lies off the sites, 2.17 Å from an atom of Si."}, "D": {"energy, eV": 0.54, "form": "The guest is on a site of Si, 0.12 Å from its centre. An atom of Si (4.6 Å from the guest) lies off the sites, 2.11 Å from an atom of Si."}, "E": {"energy, eV": 0.4, "form": "The guest is on a site of Si, 0.12 Å from its centre. Empty or shared site: Si (2.8 Å from the guest). An atom of Si (2.6 Å from the guest) lies off the sites, 2.15 Å from an atom of Si. An atom of Si (3.4 Å from the guest) lies off the sites, 2.15 Å from an atom of Si."}}, "hops": [{"from": "B", "to": "C", "in which": "an atom of Si moves 1.6 Å and the guest moves 1.06 Å", "top, eV": 2.63}, {"from": "C", "to": "D", "in which": "an atom of Si moves 1.26 Å and an atom of Si moves 1.19 Å", "top, eV": 2.63}, {"from": "D", "to": "A", "in which": "an atom of Si moves 1.88 Å", "top, eV": 0.72}, {"from": "A", "to": "A", "in which": "an atom of Si moves 2.18 Å, an atom of Si moves 1.22 Å and an atom of Si moves 1.22 Å", "top, eV": 0.38}, {"from": "A", "to": "D", "in which": "an atom of Si moves 1.88 Å", "top, eV": 0.72}, {"from": "D", "to": "E", "in which": "an atom of Si moves 1.1 Å and an atom of Si moves 0.96 Å", "top, eV": 0.73}, {"from": "E", "to": "E", "in which": "the guest moves 3.11 Å, an atom of Si moves 2.78 Å and an atom of Si moves 2.78 Å", "top, eV": 2.71}, {"from": "E", "to": "D", "in which": "an atom of Si moves 1.1 Å and an atom of Si moves 0.96 Å", "top, eV": 0.73}, {"from": "D", "to": "C", "in which": "an atom of Si moves 1.26 Å and an atom of Si moves 1.19 Å", "top, eV": 2.63}, {"from": "C", "to": "B", "in which": "an atom of Si moves 1.6 Å and the guest moves 1.06 Å", "top, eV": 2.63}]}, "notes_on_the_results": {"doubts": ["The search stopped with hops still untried that might give a lower path."]}, "run_times": ["r²SCAN relaxation of the perfect supercell, in our DFT code (108 atoms): 90 s on 16 vCPUs (Intel Xeon).", "r²SCAN single points at the full cutoff, on the fine mesh with a search for lower electronic states, and on the coarse mesh, in our DFT code, 7 runs (108 to 109 atoms): 41 to 64 s each on one H100.", "single points in PBEsol, RPBE, optB86b-vdW, in our DFT code, 2 runs (108 to 109 atoms): 11 to 37 s each on one H100.", "relaxations of a reference crystal or molecule in each functional, in our DFT code, 8 runs (1 to 8 atoms): 5 to 13 s each on 8 vCPUs (AMD EPYC).", "a search for forms and paths with the learned potential PET-OMat-S 1.0, which only proposes structures, 2 runs (109 atoms): 2,245 to 3,946 s each on 8 vCPUs (AMD EPYC).", "a stretch of the search for the lowest path, which is many r²SCAN relaxations and elastic bands, in our DFT code (109 atoms): 1,391 s on one H100."]}